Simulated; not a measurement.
{"material": "I-43d Sc₄C₃(110) on R3m BaTiO₃(11-20)", "family": "junctions of semiconductors and insulators", "design": {"substrate": "BaTiO3 R3m", "film": "Sc4C3", "fit": 1}, "method": "One abrupt interface between two stoichiometric slabs in vacuum, at 0 K, with the film strained to the substrate. Indices are on the axes of each space group's standard setting. Each crystal was relaxed beforehand in r²SCAN+rVV10 in VASP. The learned potential PET-MAD ranked its faces and endings, and with D3 chose the arrangement, and but for magnetic metals and some other magnets set the film's thinning and inner displacements and each slab's far face, which DFT holds as they are. r²SCAN+rVV10 in our DFT code (PAW, 480 eV, dipole correction) relaxed up to 6 Å on each side of the interface, and the same atoms of each slab alone, for up to three pairs of endings. The values are those of the pair with the highest work of separation less the cost of its two cuts, which is the potential's less what the bare slabs gain in DFT. Band edges are those of the unstrained bulk crystals in HSE06, plus any spin–orbit shift from r²SCAN in VASP, lined up by the atoms' potentials in each slab's middle, and followed to the interface along any field there.", "check_against_measurements": {"summary": "The valence offsets were compared with published measurements on 103 pairs, whatever face was measured, and the conduction offsets on 40, many of them derived from measured gaps. They were 0.91 and 0.93 eV off (root mean square). Half of the valence offsets were within 0.38 eV, but 19 missed by over 1 eV, and the worst by 3.9 eV. Sorted afterwards, those with a face that is said to be made neutral by a partly filled plane, or with a warning of a field, did no better than predicting no change, and those with a gap of over 6 eV were about 1.2 eV off. The work and the dipole are unchecked. About a fifth of the library was added after this comparison: most of its magnets, ordered alloys and semimetals, every crystal of over 24 atoms, and those with Pr, Nd or a noble gas.", "properties": {"valence offset": {"bar": "missed, with a mean error in a change of 0.92 eV, against a bar of 0.35 and 1.76 for predicting no change", "least_change_taken_as_resolved": "0.95 eV"}, "conduction offset": {"bar": "missed, with a mean error in a change of 0.70 eV, against a bar of 0.35 and 1.42 for predicting no change", "least_change_taken_as_resolved": "0.95 eV"}}}, "warnings": ["Nothing tests how far the two crystals would react in time, or whether this interface could be grown. Other faces, endings or oxygen contents can give very different values."], "caution": "Some of these results are doubtful; see the notes after them.", "substrate": {"formula": "BaTiO3", "space_group": "R3m", "lattice_lengths_A": [5.654, 5.654, 6.944], "face": "(11-20)", "cells_in_the_ending": 1, "outer_planes_before_relaxing": "O, BaTiO at 1.4 Å, O₂ at 2.8 Å (the cut goes through a plane of O₂, and leaves it partly filled, with O)", "on_the_relaxed_bare_face": "each element's outermost atom lies at a depth of 0.0 Å for O, 1.0 Å for Ba and 1.2 Å for Ti", "hse06_gap_eV": 3.67, "r2scan_rvv10_gap_without_spin_orbit_coupling_eV": 2.6, "spin_orbit_coupling_included": true, "bare_ionisation_energy_eV": 7.01, "bare_electron_affinity_eV": 3.35}, "film": {"formula": "Sc4C3", "space_group": "I-43d", "lattice_lengths_A": [7.194, 7.194, 7.194], "face": "(110)", "cells_in_the_ending": 1, "outer_planes_before_relaxing": "Sc, Sc at 0.5 Å, C at 1.1 Å, C at 1.8 Å (the cut goes through a plane of Sc₂, and leaves it partly filled, with Sc)", "on_the_relaxed_bare_face": "each element's outermost atom lies at a depth of 0.0 Å for Sc and 0.6 Å for C", "note": "The lattice lengths are the unstrained crystal's, and the bare levels the strained film's.", "hse06_gap_eV": 0.97, "r2scan_rvv10_gap_without_spin_orbit_coupling_eV": 0.53, "spin_orbit_coupling_included": false, "bare_ionisation_energy_eV": 2.04, "bare_electron_affinity_eV": 1.07}, "fit": "2 cells of Sc₄C₃(110) on 3 of BaTiO₃(11-20), with [001] along [0001], in 68.0 Å² and 231 atoms; the film is strained by −3.5% and −3.8% in the plane and +2.4% along its normal", "values": {"valence_offset_eV": 3.83, "conduction_offset_eV": 1.13, "work_of_separation_J_per_m2": 2.05, "shortest_distance_across_A": 1.99, "interface_dipole_eV": -1.14, "alignment": "a broken gap (type III), with the lower conduction edge in BaTiO₃ and the higher valence edge in Sc₄C₃"}, "standard_errors": {"valence_offset_eV": 0.2, "conduction_offset_eV": 0.2, "interface_dipole_eV": 0.2}, "definitions": {"valence_offset_eV": "The film's valence edge less the substrate's.", "conduction_offset_eV": "The film's conduction edge less the substrate's.", "work_of_separation_J_per_m2": "The energy to part the interface into two relaxed slabs, with the film still strained.", "shortest_distance_across_A": "The shortest distance between an atom of the substrate and one of the film.", "interface_dipole_eV": "How far joining raises the film's levels against the substrate's, from where a common vacuum level puts them.", "standard_errors": "Rough allowances for tied endings, a field in a slab, charge in r²SCAN's bands or a semimetal's gap on the k-mesh. They aren't statistical, and leave out the method's own error."}, "search": ["the learned potential PET-MAD, with D3's dispersion, relaxed 64 placings of 2 pairs of endings, and has a work of separation of 2.16 J/m² for this one", "BaTiO₃ ends, before relaxing and in one cell of its face, in O, BaTiO at 1.4 Å, O₂ at 2.8 Å (the cut goes through a plane of O₂, and leaves it partly filled, with O)", "Sc₄C₃ ends, before relaxing and in one cell of its face, in Sc, Sc at 0.5 Å, C at 1.1 Å, C at 1.8 Å (the cut goes through a plane of Sc₂, and leaves it partly filled, with Sc)"], "other_endings": ["in the same DFT with Sc₄C₃ ending in Sc, ScC at 0.6 Å, C at 1.3 Å, ScC at 2.0 Å (the cut goes through a plane of Sc₂, and leaves it partly filled, with Sc), which ranks 0.13 J/m² behind: valence offset +3.91 eV, conduction offset +1.21 eV, dipole −0.93 eV and work of separation 1.97 J/m², with a bare ionisation energy of 2.17 eV for Sc₄C₃ and Sc–O nearest across (its joined cell's furthest atom, of Sc, moved 1.42 Å; less sure, for a field in a slab, charge in r²SCAN's own bands, states deep in a bare slab's gap and a rearranged joined cell)"], "bonding": "shortest distance across 1.99 Å (Sc–O, the film's atom first); contacts within 1.17 times their covalent radii and 0.7 Å of both atoms' shortest: Sc–O 8.8 per nm² at 1.99–2.27 Å, C–Ba 1.5 per nm² at 3.26 Å", "structure": {"cell_A": [[4.017, 5.664, 0.0], [-7.988, 5.664, 0.0], [0.0, 0.0, 57.6]], "symbols": "O Ba Ti O O O Ba Ti O O O Ba Ti O O O Ba Ti O O O Ba Ti O O O Ba Ti O O O Ba Ti O O O Ba Ti O O O Ba Ti O O O Ba Ti O O O Ba Ti O O O Ba Ti O O O Ba Ti O O O Ba Ti O O O Ba Ti O O O Ba Ti O O O Ba Ti O O O Ba Ti O O O Ba Ti O O O Ba Ti O O O Ba Ti O O Sc Sc C C C Sc Sc Sc Sc C C C Sc Sc Sc Sc C C C Sc Sc Sc Sc C C C Sc Sc Sc Sc C C C Sc Sc Sc Sc C C C Sc Sc Sc Sc C C C Sc Sc Sc Sc C C C Sc Sc Sc Sc C C C Sc Sc Sc Sc C C C Sc Sc Sc Sc C C C Sc Sc Sc Sc C C C Sc Sc Sc Sc C C C Sc Sc Sc Sc C C C Sc Sc Sc Sc C C C Sc Sc Sc Sc C C C Sc Sc Sc Sc C C C Sc Sc Sc Sc C C C Sc Sc", "substrate_atoms": 105, "positions_from_the_learned_potential_A": [[-2.01, 9.9, 6.73], [-4.01, 5.64, 7.76], [-1.98, 8.7, 7.98], [-0.03, 8.33, 7.9], [-2.02, 9.82, 9.39], [-2.03, 6.91, 9.24], [0.02, 8.49, 10.76], [-1.93, 5.74, 10.7], [-4.06, 5.61, 10.7], [-2.02, 7.0, 12.12], [-2.02, 9.83, 12.16], [-3.99, 5.66, 13.55], [-1.94, 8.55, 13.55], [-0.05, 8.44, 13.55], [-2.02, 9.83, 14.95], [-2.02, 7.0, 14.98], [0.02, 8.49, 16.38], [-1.95, 5.72, 16.38], [-4.05, 5.6, 16.38], [-2.02, 7.0, 17.78], [-2.02, 9.83, 17.81], [-3.99, 5.66, 19.21], [-1.94, 8.55, 19.21], [-0.05, 8.44, 19.21], [-2.0, 9.87, 20.63], [-2.01, 7.03, 20.72], [0.01, 8.45, 21.97], [-1.98, 5.66, 22.01], [-4.01, 5.6, 22.11], [-1.99, 6.91, 23.59], [-2.0, 9.78, 23.39], [-4.02, 5.59, 24.83], [-2.04, 8.53, 24.68], [0.04, 8.34, 24.83], [-1.94, 9.78, 26.04], [1.98, 4.23, 6.73], [4.0, 5.64, 7.76], [2.0, 3.03, 7.98], [-4.03, 8.33, 7.9], [1.97, 4.16, 9.39], [-6.03, 6.91, 9.24], [-3.98, 8.49, 10.76], [-5.93, 5.74, 10.7], [3.94, 5.61, 10.7], [-6.03, 7.0, 12.12], [1.97, 4.17, 12.16], [-3.97, 11.33, 13.55], [-5.94, 8.55, 13.55], [-4.05, 8.44, 13.55], [1.97, 4.17, 14.95], [-6.03, 7.0, 14.98], [-3.98, 8.49, 16.38], [-5.95, 5.72, 16.38], [3.95, 5.6, 16.38], [-6.03, 7.0, 17.78], [1.97, 4.17, 17.81], [-3.97, 11.33, 19.21], [-5.94, 8.55, 19.21], [-4.05, 8.44, 19.21], [1.98, 4.19, 20.67], [-6.02, 7.03, 20.71], [-4.01, 8.44, 21.99], [-6.01, 5.65, 22.0], [-4.0, 11.25, 22.09], [-6.01, 6.93, 23.61], [1.95, 4.16, 23.56], [-3.93, 11.26, 24.94], [2.02, 2.85, 24.79], [-4.01, 8.35, 24.87], [1.83, 3.8, 26.44], [-2.03, 4.23, 6.73], [-0.0, 5.64, 7.76], [-2.0, 3.03, 7.98], [-0.04, 2.67, 7.9], [-2.03, 4.16, 9.39], [1.97, 6.91, 9.24], [0.0, 2.82, 10.76], [2.07, 5.74, 10.7], [-0.06, 5.61, 10.7], [1.98, 7.0, 12.12], [-2.03, 4.17, 12.16], [0.01, 5.66, 13.55], [-1.95, 2.89, 13.55], [-0.06, 2.77, 13.55], [-2.03, 4.17, 14.95], [1.98, 7.0, 14.98], [0.0, 2.83, 16.38], [2.05, 5.72, 16.38], [-0.05, 5.6, 16.38], [1.98, 7.0, 17.78], [-2.03, 4.17, 17.81], [0.01, 5.66, 19.21], [-1.95, 2.89, 19.21], [-0.06, 2.77, 19.21], [-2.01, 4.19, 20.65], [2.0, 7.02, 20.72], [0.0, 2.78, 22.02], [2.0, 5.67, 22.02], [-0.01, 5.6, 22.11], [2.02, 6.91, 23.59], [-1.97, 4.15, 23.47], [-0.03, 5.62, 25.01], [-2.09, 2.83, 24.7], [-0.0, 2.57, 25.04], [-1.86, 3.88, 26.24], [-4.32, 10.67, 50.87], [-1.74, 8.5, 50.78], [1.79, 4.25, 50.24], [-3.34, 9.32, 49.57], [0.65, 1.1, 49.36], [-5.46, 8.12, 49.01], [-5.55, 5.08, 48.67], [3.4, 5.08, 48.22], [-2.58, 8.1, 47.92], [1.64, 6.76, 47.59], [1.62, 3.52, 47.14], [-3.37, 10.36, 46.46], [-6.57, 6.75, 46.33], [2.41, 5.83, 45.73], [-4.6, 8.64, 45.84], [-1.61, 9.59, 45.32], [-0.34, 1.84, 45.09], [0.65, 6.41, 44.52], [2.66, 3.97, 43.96], [-3.59, 11.0, 43.72], [-3.48, 7.89, 43.2], [-0.48, 7.89, 43.24], [1.39, 5.34, 42.72], [-2.32, 9.63, 42.49], [-0.37, 0.74, 41.91], [0.68, 7.5, 41.35], [-4.61, 9.59, 41.12], [-1.58, 8.66, 40.6], [-6.59, 5.83, 40.63], [2.39, 6.76, 40.11], [1.67, 4.67, 39.88], [-3.35, 9.24, 39.32], [0.65, 1.14, 38.75], [-5.6, 8.17, 38.52], [-5.49, 5.06, 37.99], [3.51, 5.06, 38.03], [-2.6, 8.17, 37.51], [1.67, 6.8, 37.28], [1.63, 3.57, 36.71], [-3.32, 10.34, 36.14], [-6.62, 6.76, 35.91], [2.41, 5.83, 35.39], [-4.58, 8.66, 35.42], [-1.61, 9.59, 34.9], [-0.34, 1.84, 34.67], [0.65, 6.41, 34.11], [2.66, 3.97, 33.54], [-3.6, 11.01, 33.28], [-3.51, 7.81, 32.82], [-0.48, 7.89, 32.92], [1.32, 5.37, 32.23], [-2.28, 9.55, 32.27], [-0.37, 0.73, 31.46], [0.63, 7.49, 31.06], [-4.65, 9.59, 30.9], [-1.57, 8.56, 30.46], [-6.64, 5.77, 29.77], [-1.7, 1.24, 29.64], [1.61, 4.79, 29.72], [-3.37, 9.22, 29.2], [-0.02, 0.91, 28.07], [3.0, 4.51, 28.03], [-1.71, 8.96, 27.83], [-2.34, 5.01, 50.87], [0.25, 2.83, 50.78], [-4.22, 4.25, 50.24], [-1.35, 3.66, 49.57], [-1.33, 6.77, 49.36], [0.54, 8.12, 49.01], [0.45, 5.08, 48.67], [-2.6, 5.08, 48.22], [-0.6, 2.43, 47.92], [-4.36, 6.76, 47.59], [-4.38, 3.52, 47.14], [-1.38, 4.7, 46.46], [-0.57, 6.75, 46.33], [-3.59, 5.83, 45.73], [-2.61, 2.97, 45.84], [0.38, 3.93, 45.32], [-2.33, 7.5, 45.09], [-5.36, 6.41, 44.52], [-3.34, 3.97, 43.96], [-1.61, 5.34, 43.72], [-1.5, 2.22, 43.2], [1.5, 2.23, 43.24], [-4.61, 5.34, 42.72], [-0.33, 3.97, 42.49], [-2.36, 6.41, 41.91], [-5.33, 7.5, 41.35], [-2.63, 3.93, 41.12], [0.4, 3.0, 40.6], [-0.59, 5.83, 40.63], [-3.62, 6.76, 40.11], [-4.34, 4.67, 39.88], [-1.36, 3.58, 39.32], [-1.33, 6.81, 38.75], [0.4, 8.17, 38.52], [0.51, 5.06, 37.99], [-2.49, 5.06, 38.03], [-0.62, 2.51, 37.51], [-4.33, 6.8, 37.28], [-4.37, 3.57, 36.71], [-1.33, 4.67, 36.14], [-0.62, 6.76, 35.91], [-3.59, 5.83, 35.39], [-2.6, 3.0, 35.42], [0.38, 3.93, 34.9], [-2.33, 7.5, 34.67], [-5.36, 6.41, 34.11], [-3.34, 3.97, 33.54], [-1.62, 5.33, 33.23], [-1.52, 2.18, 32.77], [1.47, 2.23, 32.87], [-4.69, 5.38, 32.24], [-0.31, 3.91, 32.19], [-2.42, 6.38, 31.43], [-5.42, 7.44, 31.0], [-2.69, 3.93, 30.74], [0.51, 2.96, 30.29], [-0.55, 5.82, 29.89], [-3.74, 6.89, 29.57], [-4.47, 4.68, 29.37], [-1.25, 3.6, 29.14], [-1.77, 6.75, 28.2], [-2.59, 4.72, 27.92], [-0.08, 2.9, 27.25]], "relaxed_positions_A": [[-2.01, 9.9, 6.73], [-4.01, 5.64, 7.76], [-1.98, 8.7, 7.98], [-0.03, 8.33, 7.9], [-2.02, 9.82, 9.39], [-2.03, 6.91, 9.24], [0.02, 8.49, 10.76], [-1.93, 5.74, 10.7], [-4.06, 5.61, 10.7], [-2.02, 7.0, 12.12], [-2.02, 9.83, 12.16], [-3.99, 5.66, 13.55], [-1.94, 8.55, 13.55], [-0.05, 8.44, 13.55], [-2.02, 9.83, 14.95], [-2.02, 7.0, 14.98], [0.02, 8.49, 16.38], [-1.95, 5.72, 16.38], [-4.05, 5.6, 16.38], [-2.02, 7.0, 17.78], [-2.02, 9.83, 17.81], [-3.99, 5.66, 19.21], [-1.94, 8.55, 19.21], [-0.05, 8.44, 19.21], [-2.0, 9.89, 20.63], [-2.01, 7.04, 20.71], [0.0, 8.46, 21.97], [-1.99, 5.67, 22.0], [-4.02, 5.61, 22.11], [-2.0, 6.91, 23.61], [-2.01, 9.78, 23.38], [-4.04, 5.6, 24.86], [-2.07, 8.54, 24.67], [0.04, 8.37, 24.82], [-1.95, 9.75, 26.06], [1.98, 4.23, 6.73], [4.0, 5.64, 7.76], [2.0, 3.03, 7.98], [-4.03, 8.33, 7.9], [1.97, 4.16, 9.39], [-6.03, 6.91, 9.24], [-3.98, 8.49, 10.76], [-5.93, 5.74, 10.7], [3.94, 5.61, 10.7], [-6.03, 7.0, 12.12], [1.97, 4.17, 12.16], [-3.97, 11.33, 13.55], [-5.94, 8.55, 13.55], [-4.05, 8.44, 13.55], [1.97, 4.17, 14.95], [-6.03, 7.0, 14.98], [-3.98, 8.49, 16.38], [-5.95, 5.72, 16.38], [3.95, 5.6, 16.38], [-6.03, 7.0, 17.78], [1.97, 4.17, 17.81], [-3.97, 11.33, 19.21], [-5.94, 8.55, 19.21], [-4.05, 8.44, 19.21], [1.98, 4.2, 20.67], [-6.02, 7.04, 20.71], [-4.02, 8.45, 21.98], [-6.01, 5.65, 21.98], [-4.01, 11.27, 22.09], [-6.02, 6.93, 23.64], [1.94, 4.16, 23.56], [-3.96, 11.26, 24.95], [1.99, 2.85, 24.77], [-4.02, 8.37, 24.85], [1.84, 3.78, 26.44], [-2.03, 4.23, 6.73], [-0.0, 5.64, 7.76], [-2.0, 3.03, 7.98], [-0.04, 2.67, 7.9], [-2.03, 4.16, 9.39], [1.97, 6.91, 9.24], [0.0, 2.82, 10.76], [2.07, 5.74, 10.7], [-0.06, 5.61, 10.7], [1.98, 7.0, 12.12], [-2.03, 4.17, 12.16], [0.01, 5.66, 13.55], [-1.95, 2.89, 13.55], [-0.06, 2.77, 13.55], [-2.03, 4.17, 14.95], [1.98, 7.0, 14.98], [0.0, 2.83, 16.38], [2.05, 5.72, 16.38], [-0.05, 5.6, 16.38], [1.98, 7.0, 17.78], [-2.03, 4.17, 17.81], [0.01, 5.66, 19.21], [-1.95, 2.89, 19.21], [-0.06, 2.77, 19.21], [-2.01, 4.21, 20.65], [1.99, 7.03, 20.72], [-0.0, 2.79, 22.01], [2.0, 5.67, 22.01], [-0.01, 5.62, 22.1], [2.02, 6.92, 23.62], [-1.98, 4.15, 23.46], [-0.04, 5.65, 25.01], [-2.09, 2.85, 24.69], [0.01, 2.59, 25.01], [-1.83, 3.88, 26.23], [-4.31, 10.66, 50.91], [-1.73, 8.48, 50.82], [1.79, 4.24, 50.27], [-3.33, 9.31, 49.61], [0.66, 1.09, 49.39], [-5.46, 8.11, 49.04], [-5.54, 5.07, 48.7], [3.41, 5.06, 48.26], [-2.57, 8.09, 47.95], [1.65, 6.75, 47.63], [1.63, 3.51, 47.18], [-3.36, 10.35, 46.5], [-6.56, 6.74, 46.37], [2.42, 5.82, 45.76], [-4.59, 8.63, 45.87], [-1.6, 9.58, 45.35], [-0.33, 1.83, 45.12], [0.65, 6.4, 44.56], [2.67, 3.96, 43.99], [-3.58, 10.99, 43.76], [-3.48, 7.88, 43.24], [-0.48, 7.88, 43.27], [1.4, 5.33, 42.75], [-2.31, 9.62, 42.52], [-0.36, 0.73, 41.95], [0.68, 7.49, 41.38], [-4.6, 9.58, 41.16], [-1.57, 8.65, 40.63], [-6.58, 5.82, 40.67], [2.39, 6.75, 40.14], [1.68, 4.66, 39.91], [-3.34, 9.23, 39.35], [0.66, 1.13, 38.78], [-5.59, 8.16, 38.55], [-5.48, 5.05, 38.03], [3.52, 5.05, 38.06], [-2.59, 8.16, 37.54], [1.68, 6.79, 37.31], [1.64, 3.56, 36.74], [-3.31, 10.33, 36.17], [-6.61, 6.75, 35.95], [2.42, 5.82, 35.42], [-4.57, 8.65, 35.46], [-1.6, 9.58, 34.93], [-0.33, 1.83, 34.71], [0.65, 6.4, 34.14], [2.67, 3.96, 33.57], [-3.59, 10.99, 33.32], [-3.5, 7.8, 32.84], [-0.47, 7.87, 32.94], [1.32, 5.37, 32.26], [-2.27, 9.54, 32.27], [-0.33, 0.72, 31.47], [0.67, 7.49, 31.09], [-4.62, 9.61, 30.92], [-1.53, 8.54, 30.47], [-6.6, 5.74, 29.77], [-1.67, 1.25, 29.65], [1.64, 4.78, 29.72], [-3.34, 9.21, 29.22], [-0.0, 0.89, 28.07], [3.03, 4.48, 28.04], [-1.69, 8.93, 27.85], [-2.33, 5.0, 50.91], [0.25, 2.82, 50.82], [-4.21, 4.24, 50.27], [-1.34, 3.65, 49.61], [-1.32, 6.76, 49.39], [0.55, 8.11, 49.04], [0.46, 5.07, 48.7], [-2.59, 5.06, 48.26], [-0.59, 2.42, 47.95], [-4.35, 6.75, 47.63], [-4.37, 3.51, 47.18], [-1.37, 4.69, 46.5], [-0.56, 6.74, 46.37], [-3.58, 5.82, 45.76], [-2.6, 2.96, 45.87], [0.39, 3.92, 45.35], [-2.32, 7.49, 45.12], [-5.35, 6.4, 44.56], [-3.33, 3.96, 43.99], [-1.6, 5.33, 43.76], [-1.49, 2.21, 43.24], [1.51, 2.21, 43.27], [-4.6, 5.33, 42.75], [-0.33, 3.96, 42.52], [-2.35, 6.4, 41.95], [-5.32, 7.49, 41.38], [-2.62, 3.92, 41.16], [0.41, 2.99, 40.63], [-0.58, 5.82, 40.67], [-3.61, 6.75, 40.14], [-4.33, 4.66, 39.91], [-1.35, 3.57, 39.35], [-1.32, 6.79, 38.78], [0.41, 8.16, 38.55], [0.52, 5.05, 38.03], [-2.48, 5.05, 38.06], [-0.61, 2.5, 37.54], [-4.32, 6.79, 37.31], [-4.36, 3.56, 36.74], [-1.32, 4.66, 36.17], [-0.61, 6.75, 35.95], [-3.58, 5.82, 35.42], [-2.59, 2.99, 35.46], [0.39, 3.92, 34.93], [-2.32, 7.49, 34.71], [-5.35, 6.4, 34.14], [-3.33, 3.96, 33.57], [-1.61, 5.31, 33.27], [-1.5, 2.17, 32.79], [1.48, 2.21, 32.9], [-4.69, 5.36, 32.27], [-0.3, 3.9, 32.19], [-2.38, 6.38, 31.44], [-5.4, 7.43, 31.03], [-2.66, 3.95, 30.77], [0.54, 2.95, 30.3], [-0.5, 5.79, 29.89], [-3.7, 6.88, 29.6], [-4.43, 4.65, 29.37], [-1.24, 3.57, 29.14], [-1.75, 6.73, 28.25], [-2.57, 4.69, 27.94], [-0.07, 2.9, 27.26]], "largest_force_eV_per_A": 0.056}, "notes_on_the_results": {"warnings": ["The slab of BaTiO₃ carries a field, by which its levels are put 0.19 eV lower at the interface than in its middle. The values are less sure for that.", "BaTiO₃'s bare levels, and so the dipole, are those of its partly filled plane, and may be far from a real surface's. So may the line-up, where the crystals hardly bond.", "Alone, the slab of Sc₄C₃ has states deep in its gap, as a face that isn't fully reconstructed does. Its bare levels, the dipole and the work may therefore be far from a real surface's, and so may the line-up where the crystals hardly bond.", "In r²SCAN's narrower gaps the two crystals' bands overlap, so charge that passes between them may make the offsets too small.", "The joined cell has rearranged, moving an atom of Sc in Sc₄C₃ by 1.4 Å, and another search could end elsewhere.", "Alone, the slab of Sc₄C₃ has rearranged, moving an atom of Sc by 1.3 Å, much as in the joined cell. Its bare levels are that slab's, and the work is measured against it."]}, "run_times": ["structure search with the learned potential PET-MAD and D3 (231 atoms): 671 s on 16 vCPUs (AMD EPYC).", "r²SCAN+rVV10 potentials and edges of a bulk crystal in our DFT code, 2 runs (5 to 14 atoms): 8 to 11 s each on 16 vCPUs (Intel Xeon).", "HSE06 band edges of a bulk crystal in our DFT code, 2 runs (5 to 14 atoms): 6 to 14 s each on 16 vCPUs (AMD EPYC).", "r²SCAN+rVV10 relaxation of a slab in our DFT code (231 atoms): 3,152 s on 16 vCPUs (Intel Xeon).", "r²SCAN+rVV10 single point of a slab in our DFT code (231 atoms): 5,441 s on 16 vCPUs (Intel Xeon).", "r²SCAN+rVV10 relaxation of a slab in our DFT code, 4 runs (105 to 231 atoms): 46 to 1,394 s each on 16 vCPUs (AMD EPYC, Intel Xeon).", "r²SCAN+rVV10 single point of a slab in our DFT code, 4 runs (105 to 231 atoms): 89 to 840 s each on 16 vCPUs (Intel Xeon)."]}